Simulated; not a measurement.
{"material": "Cmcm LaRh(010) on Fm-3m K₂SiF₆(111)", "family": "metals on semiconductors and insulators", "design": {"substrate": "K2SiF6", "film": "LaRh", "fit": 1}, "method": "One abrupt interface between two stoichiometric slabs in vacuum, at 0 K, with the film strained to the substrate. Indices are on the axes of each space group's standard setting. Each crystal was relaxed beforehand in r²SCAN+rVV10 in VASP. The learned potential PET-MAD ranked its faces and endings, and with D3 chose the arrangement, and but for magnetic metals and some other magnets set the film's thinning and inner displacements and each slab's far face, which DFT holds as they are. r²SCAN+rVV10 in our DFT code (PAW, 480 eV, dipole correction) relaxed up to 6 Å on each side of the interface, and the same atoms of each slab alone, for up to three pairs of endings. The values are those of the pair with the highest work of separation less the cost of its two cuts, which is the potential's less what the bare slabs gain in DFT. Band edges are those of the unstrained bulk crystals in HSE06, plus any spin–orbit shift from r²SCAN in VASP, lined up by the atoms' potentials in each slab's middle, and followed to the interface along any field there.", "check_against_measurements": {"summary": "The barriers were compared with published measurements on 249 pairs, whatever face was measured and with a pair's two barriers related by its measured gap, and were 0.45 eV off for electrons and 0.53 for holes (root mean square), with the largest misses on wide gaps. Their differences between two substrates under one metal beat predicting none, though for electrons only narrowly without the gaps of over 5 eV, but those between two metals on one substrate didn't: they were 0.44 eV off against 0.38, though 70% of those measured at 0.2 eV or more had the right sign. The works were compared with those of 62 pairs, mostly from liquid drops on ceramics or glass and then raised by 28% (the median by which the solid metals' calculated surface energies exceed their liquids' measured surface tensions), and were 0.76 J/m² too high on average, most of all on nitrides, SiC and diamond, and their differences were worse than predicting none (1.04 against 0.54 J/m²). The dipole is unchecked. Where two metals' barriers were calculated to differ by 0.65 eV or more, the measured difference was typically a third of that, so a ranking of metals is the calculation's, and may not hold in real contacts. The 25 electron barriers that were calculated at 0.6 eV or less, with 1.5 eV or more for holes, were 0.5 eV too low on average. About a fifth of the library was added after this comparison: most of its magnets, ordered alloys and semimetals, every crystal of over 24 atoms, and those with Pr, Nd or a noble gas. Eleven electron barriers with those metals, seven of them Cr's, were then 0.77 eV off, or 0.43 without Cr on BN, which was 2.2 eV too low. Three more were stopped unfinished.", "properties": {"electron barrier": {"bar": "missed, with an error in a change of substrate of 0.63 eV, against a bar of 0.40 and 1.31 for predicting no change", "least_change_taken_as_resolved": "0.65 eV"}, "hole barrier": {"bar": "missed, with an error in a change of substrate of 0.80 eV, against a bar of 0.40 and 1.71 for predicting no change", "least_change_taken_as_resolved": "0.8 eV"}}, "failed": {"a barrier's change between two metals on one substrate": "an error of 0.44 eV, against a bar of 0.40 and 0.38 for predicting no change", "work of separation": "an error in a change of 1.04 J/m², against a bar of 0.45 and 0.54 for predicting no change"}}, "known_limit": "Against measurements of liquid metals on crystals with a gap, this method's works of separation did worse than predicting no change. They are those of ideal, clean faces, and can be many times the measured ones, above all on diamond, SiC and nitrides. Our DFT code often warns that a k-mesh, which is shifted off Γ, lacks the crystal's symmetry. For 107 bulk crystals with that warning, the HSE06 gaps were within 0.1 eV of VASP's. Its effect on the slabs is untested.", "warnings": ["Nothing tests how far the two crystals would react in time, or whether this interface could be grown. Other faces, endings or oxygen contents can give very different values."], "substrate": {"formula": "K2SiF6", "space_group": "Fm-3m", "lattice_lengths_A": [7.905, 7.905, 7.905], "face": "(111)", "cells_in_the_ending": 1, "outer_planes_before_relaxing": "KF₃, Si at 1.1 Å, KF₃ at 2.2 Å", "on_the_relaxed_bare_face": "each element's outermost atom lies at a depth of 0.0 Å for K, 0.1 Å for F and 1.1 Å for Si", "hse06_gap_eV": 10.2, "r2scan_rvv10_gap_without_spin_orbit_coupling_eV": 8.76, "spin_orbit_coupling_included": false, "bare_ionisation_energy_eV": 9.52, "bare_electron_affinity_eV": -0.68}, "film": {"formula": "LaRh", "space_group": "Cmcm", "lattice_lengths_A": [3.966, 11.513, 4.098], "face": "(010)", "cells_in_the_ending": 1, "outer_planes_before_relaxing": "La, Rh at 0.6 Å, Rh at 2.6 Å", "on_the_relaxed_bare_face": "each element's outermost atom lies at a depth of 0.0 Å for La and 0.7 Å for Rh", "note": "The lattice lengths are the unstrained crystal's, and the bare levels the strained film's.", "bare_work_function_eV": 2.83}, "fit": "5 cells of LaRh(010) on 3 of K₂SiF₆(111), with [10-1] along [10-1], in 81.2 Å² and 148 atoms; the film is strained by +2.5% and −2.5% in the plane and +0.3% along its normal", "values": {"electron_barrier_eV": 1.91, "hole_barrier_eV": 8.3, "work_of_separation_J_per_m2": 0.31, "shortest_distance_across_A": 2.87, "interface_dipole_eV": 1.6}, "standard_errors": {}, "definitions": {"electron_barrier_eV": "The substrate's conduction edge less the Fermi level.", "hole_barrier_eV": "The Fermi level less the substrate's valence edge.", "work_of_separation_J_per_m2": "The energy to part the interface into two relaxed slabs, with the film still strained.", "shortest_distance_across_A": "The shortest distance between an atom of the substrate and one of the film.", "interface_dipole_eV": "How far joining raises the film's levels against the substrate's, from where a common vacuum level puts them."}, "search": ["the learned potential PET-MAD, with D3's dispersion, relaxed 32 placings, and has a work of separation of 0.69 J/m² for this one", "K₂SiF₆ ends, before relaxing and in one cell of its face, in KF₃, Si at 1.1 Å, KF₃ at 2.2 Å", "LaRh ends, before relaxing and in one cell of its face, in La, Rh at 0.6 Å, Rh at 2.6 Å"], "other_endings": [], "bonding": "shortest distance across 2.87 Å (La–F, the film's atom first); contacts within 1.17 times their covalent radii and 0.7 Å of both atoms' shortest: La–F 3.7 per nm² at 2.87–3.06 Å, La–K 3.7 per nm² at 3.59–3.74 Å, Rh–K 4.9 per nm² at 3.71–3.94 Å", "structure": {"cell_A": [[5.589, 0.0, 0.0], [-2.795, 14.522, 0.0], [0.0, 0.0, 40.96]], "symbols": "K F F F Si F F F K K F F F Si F F F K K F F F Si F F F K K F F F Si F F F K K F F F Si F F F K K F F F Si F F F K K F F F Si F F F K K F F F Si F F F K K F F F Si F F F K K F F F Si F F F K K F F F Si F F F K K F F F Si F F F K La Rh Rh La La Rh Rh La La Rh Rh La La Rh Rh La La Rh Rh La La Rh Rh La La Rh Rh La La Rh Rh La La Rh Rh La La Rh Rh La", "substrate_atoms": 108, "positions_from_the_learned_potential_A": [[-0.0, 3.22, 6.75], [4.38, 0.69, 6.86], [2.79, 3.44, 6.86], [1.2, 0.69, 6.86], [2.79, 4.84, 7.81], [3.99, 4.15, 8.81], [-0.0, 1.38, 8.81], [1.59, 4.15, 8.81], [2.79, 1.61, 9.02], [2.79, 4.84, 11.31], [1.59, 2.31, 11.47], [2.79, 0.23, 11.47], [4.0, 2.31, 11.47], [2.79, 1.61, 12.45], [4.0, 0.92, 13.44], [2.79, 3.0, 13.44], [1.59, 0.92, 13.44], [-0.0, 3.23, 13.6], [2.79, 1.61, 15.88], [4.39, 3.92, 16.04], [-0.0, 1.84, 16.04], [1.2, 3.92, 16.04], [-0.0, 3.23, 17.02], [1.2, 2.53, 18.0], [-0.0, 4.61, 18.0], [4.39, 2.53, 18.0], [2.79, 4.84, 18.16], [0.07, 3.23, 20.34], [4.58, 0.76, 20.83], [2.92, 3.47, 20.73], [1.36, 0.7, 20.67], [0.23, 0.02, 21.71], [4.08, 4.2, 22.73], [0.34, 1.39, 22.74], [1.68, 4.04, 22.68], [3.05, 1.62, 22.63], [2.79, 8.06, 6.75], [1.58, 5.53, 6.86], [-0.01, 8.28, 6.86], [4.0, 5.53, 6.86], [-0.0, 9.68, 7.81], [1.19, 8.99, 8.81], [2.79, 6.22, 8.81], [-1.2, 8.99, 8.81], [-0.0, 6.45, 9.02], [-0.0, 9.68, 11.31], [-1.2, 7.15, 11.47], [0.0, 5.07, 11.47], [1.2, 7.15, 11.47], [0.0, 6.45, 12.45], [1.2, 5.76, 13.44], [-0.0, 7.84, 13.44], [4.39, 5.76, 13.44], [2.79, 8.07, 13.6], [0.0, 6.45, 15.88], [1.59, 8.76, 16.04], [2.79, 6.68, 16.04], [-1.59, 8.76, 16.04], [2.79, 8.07, 17.02], [4.0, 7.37, 18.0], [2.79, 9.45, 18.0], [1.59, 7.37, 18.0], [-0.0, 9.68, 18.16], [2.69, 8.06, 20.35], [1.6, 5.49, 20.76], [-0.16, 8.29, 20.75], [3.99, 5.59, 20.77], [2.82, 4.83, 21.72], [0.97, 8.92, 22.77], [2.76, 6.2, 22.74], [-1.46, 8.96, 22.66], [0.0, 6.43, 22.65], [-0.0, 12.9, 6.75], [-1.21, 10.37, 6.86], [2.79, 13.12, 6.86], [1.2, 10.37, 6.86], [2.79, 14.52, 7.81], [-1.6, 13.83, 8.81], [-0.0, 11.06, 8.81], [1.59, 13.83, 8.81], [2.79, 11.29, 9.02], [5.59, -0.0, 11.31], [1.59, 11.99, 11.47], [2.79, 9.91, 11.47], [-1.59, 11.99, 11.47], [2.79, 11.29, 12.45], [-1.59, 10.6, 13.44], [2.79, 12.68, 13.44], [1.59, 10.6, 13.44], [-0.0, 12.91, 13.6], [2.79, 11.29, 15.88], [-1.2, 13.6, 16.04], [-0.0, 11.52, 16.04], [1.2, 13.6, 16.04], [-0.0, 12.91, 17.02], [1.2, 12.21, 18.0], [-0.0, 14.3, 18.0], [-1.2, 12.21, 18.0], [5.59, -0.0, 18.16], [0.06, 12.9, 20.34], [-1.35, 10.38, 20.74], [2.84, 13.17, 20.73], [1.03, 10.35, 20.84], [-0.22, 9.65, 21.75], [-1.35, 13.77, 22.56], [-0.25, 11.01, 22.79], [1.82, 13.9, 22.8], [2.57, 11.32, 22.61], [-1.41, 13.74, 34.21], [1.39, 13.75, 33.62], [2.8, 12.3, 31.61], [-0.01, 12.3, 31.07], [2.87, 12.27, 28.55], [0.1, 12.25, 28.03], [-1.37, 13.76, 26.15], [1.44, 13.74, 25.49], [1.39, 5.03, 34.21], [4.19, 5.03, 33.62], [0.0, 3.59, 31.61], [2.79, 3.58, 31.07], [-0.15, 3.61, 28.57], [2.55, 3.68, 27.93], [1.03, 5.38, 26.07], [3.74, 4.92, 25.39], [4.18, 2.12, 34.21], [1.39, 2.13, 33.62], [2.8, 0.69, 31.61], [-0.01, 0.68, 31.07], [2.72, 0.7, 28.54], [-0.08, 0.72, 28.04], [3.89, 2.08, 26.03], [0.96, 2.18, 25.46], [1.39, 10.84, 34.21], [-1.4, 10.84, 33.62], [0.0, 9.4, 31.61], [2.79, 9.39, 31.07], [0.13, 9.37, 28.6], [3.03, 9.29, 27.96], [1.74, 10.9, 26.06], [-0.99, 10.78, 25.5], [-1.41, 7.93, 34.21], [1.39, 7.94, 33.62], [2.8, 6.49, 31.61], [-0.01, 6.49, 31.07], [2.77, 6.49, 28.62], [-0.02, 6.5, 28.23], [-1.04, 7.66, 26.09], [1.74, 8.08, 25.39]], "relaxed_positions_A": [[-0.0, 3.22, 6.75], [4.38, 0.69, 6.86], [2.79, 3.44, 6.86], [1.2, 0.69, 6.86], [2.79, 4.84, 7.81], [3.99, 4.15, 8.81], [-0.0, 1.38, 8.81], [1.59, 4.15, 8.81], [2.79, 1.61, 9.02], [2.79, 4.84, 11.31], [1.59, 2.31, 11.47], [2.79, 0.23, 11.47], [4.0, 2.31, 11.47], [2.79, 1.61, 12.45], [4.0, 0.92, 13.44], [2.79, 3.0, 13.44], [1.59, 0.92, 13.44], [0.0, 3.23, 13.6], [2.79, 1.61, 15.88], [4.39, 3.92, 16.04], [0.0, 1.84, 16.04], [1.2, 3.92, 16.04], [0.0, 3.23, 17.02], [1.2, 2.53, 18.0], [0.0, 4.61, 18.0], [4.39, 2.53, 18.0], [2.79, 4.84, 18.16], [0.04, 3.23, 20.44], [4.47, 0.73, 20.73], [2.9, 3.47, 20.62], [1.26, 0.68, 20.53], [0.14, 0.01, 21.62], [3.99, 4.22, 22.65], [0.25, 1.4, 22.59], [1.6, 4.08, 22.51], [2.98, 1.63, 22.65], [2.79, 8.06, 6.75], [1.58, 5.53, 6.86], [-0.01, 8.28, 6.86], [4.0, 5.53, 6.86], [-0.0, 9.68, 7.81], [1.19, 8.99, 8.81], [2.79, 6.22, 8.81], [-1.2, 8.99, 8.81], [-0.0, 6.45, 9.02], [0.0, 9.68, 11.31], [-1.2, 7.15, 11.47], [0.0, 5.07, 11.47], [1.2, 7.15, 11.47], [0.0, 6.45, 12.45], [1.2, 5.76, 13.44], [0.0, 7.84, 13.44], [4.39, 5.76, 13.44], [2.79, 8.07, 13.6], [0.0, 6.45, 15.88], [1.59, 8.76, 16.04], [2.79, 6.68, 16.04], [-1.59, 8.76, 16.04], [2.79, 8.07, 17.02], [4.0, 7.37, 18.0], [2.79, 9.45, 18.0], [1.59, 7.37, 18.0], [0.0, 9.68, 18.16], [2.71, 8.06, 20.43], [1.61, 5.5, 20.58], [-0.08, 8.29, 20.61], [4.0, 5.57, 20.67], [2.79, 4.85, 21.61], [1.04, 8.93, 22.63], [2.72, 6.24, 22.58], [-1.39, 8.96, 22.5], [-0.02, 6.44, 22.7], [-0.0, 12.9, 6.75], [-1.21, 10.37, 6.86], [2.79, 13.12, 6.86], [1.2, 10.37, 6.86], [2.79, 14.52, 7.81], [-1.6, 13.83, 8.81], [-0.0, 11.06, 8.81], [1.59, 13.83, 8.81], [2.79, 11.29, 9.02], [5.59, 0.0, 11.31], [1.59, 11.99, 11.47], [2.79, 9.91, 11.47], [-1.59, 11.99, 11.47], [2.79, 11.29, 12.45], [-1.59, 10.6, 13.44], [2.79, 12.68, 13.44], [1.59, 10.6, 13.44], [0.0, 12.91, 13.6], [2.79, 11.29, 15.88], [-1.2, 13.6, 16.04], [0.0, 11.52, 16.04], [1.2, 13.6, 16.04], [0.0, 12.91, 17.02], [1.2, 12.21, 18.0], [0.0, 14.3, 18.0], [-1.2, 12.21, 18.0], [5.59, 0.0, 18.16], [0.04, 12.9, 20.43], [-1.27, 10.38, 20.59], [2.78, 13.16, 20.64], [1.11, 10.36, 20.71], [-0.14, 9.65, 21.63], [-1.41, 13.79, 22.45], [-0.19, 11.02, 22.63], [1.77, 13.88, 22.7], [2.63, 11.29, 22.62], [-1.4, 13.75, 34.46], [1.4, 13.76, 33.87], [2.81, 12.32, 31.86], [0.0, 12.31, 31.32], [2.84, 12.29, 28.76], [0.05, 12.31, 28.16], [-1.4, 13.76, 26.24], [1.49, 13.76, 25.55], [1.4, 5.04, 34.46], [4.19, 5.05, 33.87], [0.01, 3.6, 31.86], [2.8, 3.59, 31.32], [-0.06, 3.63, 28.79], [2.68, 3.61, 28.14], [1.24, 5.22, 26.19], [3.76, 4.89, 25.51], [4.19, 2.13, 34.46], [1.4, 2.14, 33.87], [2.81, 0.7, 31.86], [0.0, 0.69, 31.32], [2.77, 0.71, 28.75], [-0.04, 0.71, 28.18], [4.03, 2.1, 26.18], [1.02, 2.17, 25.6], [1.4, 10.85, 34.46], [-1.4, 10.85, 33.87], [0.01, 9.41, 31.86], [2.8, 9.4, 31.32], [0.06, 9.37, 28.78], [2.91, 9.39, 28.14], [1.59, 10.9, 26.18], [-0.99, 10.86, 25.59], [-1.4, 7.94, 34.46], [1.4, 7.95, 33.87], [2.81, 6.51, 31.86], [0.0, 6.5, 31.32], [2.79, 6.5, 28.78], [-0.0, 6.51, 28.21], [-1.28, 7.77, 26.19], [1.8, 8.11, 25.51]], "largest_force_eV_per_A": 0.045}, "run_times": ["structure search with the learned potential PET-MAD and D3 (148 atoms): 286 s on 16 vCPUs (Intel Xeon).", "r²SCAN+rVV10 potentials and edges of a bulk crystal in our DFT code (9 atoms): 5 s on 16 vCPUs (AMD EPYC).", "HSE06 band edges of a bulk crystal in our DFT code (9 atoms): 10 s on 16 vCPUs (AMD EPYC).", "r²SCAN+rVV10 relaxation of a slab in our DFT code (148 atoms): 2,154 s on 16 vCPUs (Intel Xeon).", "r²SCAN+rVV10 single point of a slab in our DFT code, 3 runs (40 to 148 atoms): 24 to 347 s each on 16 vCPUs (Intel Xeon).", "r²SCAN+rVV10 relaxation of a slab in our DFT code, 2 runs (40 to 108 atoms): 78 to 95 s each on 16 vCPUs (Intel Xeon)."]}